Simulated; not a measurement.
{"series": "Thermal ALD from Ti(C6H6)2 and AlCl3 and then H2", "what_changes": "the film or its face", "about": "These values are gathered from the members' own records, and the series may have further members that aren't given here. A pair of members is compared in the methods that have both. The methods disagree on it if two put it in opposite orders, each by more than any stated margin, and it's otherwise too close to tell if one is within that margin. Signs are counted likewise. A percentage is null where the mean size is within the margin. Agreement between methods doesn't show that they're right.", "quantities": [{"quantity": "the lowest temperature at which one dose of the precursor by itself leaves a C atom a nm² in broken ligands, in K", "methods_and_checks": ["Our own mean-field simulations of thermal ALD on one face of the film, every 25 °C from 50 to 650 °C, with rate constants from plane-wave DFT: rev-vdW-DF2's structures and vibrations, and each functional's single points. Doses are 10 Pa of the precursor for 2 s and 100 Pa of each co-reactant for 10 s. optB88-vdW is close kin to rev-vdW-DF2, and RPBE has no dispersion, which can give a molecule a false barrier to landing. The model has only the film's own surface and buries free carbon only where a quantity says so, so it can miss the decomposition that ends a real window. It assumes that by-products never return, so that an uphill cycle can run, that a dose of Si or B limits itself, and that just one layer of a compound film can react in a cycle, and mixes freely. It also assumes that H and a co-reactant's own species don't crowd the precursor's, though in DFT's layers they do. Many windows rest on that, so a note gives rev-vdW-DF2's value with shared crowding where it differs. Each cycle has its own list of steps, whose choice can change a carbon-bearing precursor's growth hundreds of times, and decide whether there is any. A full layer can jam, since a step's products need their whole size in it, which can give a false lack of growth. Growth can be very sensitive to those sizes: making one residue 7% smaller cut one cycle's a hundredfold, and giving fragments that differ only in H their own sizes, in place of one, moved some onsets by over 200 K, in several functionals alike. Growth counts as the film's where it's near its composition, the precursor doesn't go on depositing with its residues, and no one foreign solid stays favoured, with over one atom a nm² of its foreign elements on the face, through all the doses (in unlimited growth, the precursor's) of the last cycle, or of most of the last ones where they swing. One usually is after some dose, so a real film may be impure. Growth doesn't count as self-limited where a longer dose of the precursor, or of a co-reactant with Al or Zn, was found to raise the deposit steeply, to several layers. All four functionals put every checked deposition from a halide, a carbonyl or RuO4 too far uphill, by about half of its enthalpy's mean size, so a lack of growth, or etching, may be false even where they agree. This model missed our pass mark against published processes (70% of each outcome right, and temperatures within 50 K, better than guessing their median and 75% in order). So did an earlier version, whose cases guided its changes. It ran at its own doses, on flat faces, and is fitted to no case, but wasn't built blind to any. Growth counted, self-limited or not, at any temperature that the paper tried, unless one foreign solid stayed favoured. The figures are rev-vdW-DF2's. Its new cases are too few for a pass. Of 6 processes that grew the metal, it grew it in 3, but all of those are just old cases with one more dose. In 6 that grew an oxide or a nitride, it grew no metal, but nothing else either. For 7 precursors, its temperatures of decomposition were a mean 219 K from the published ones (42% of the absolute temperature; +162 K with its sign), or 120 K (23%; +40 K) if their carbon can become graphite, against 85 K for guessing their median. Many of the published ones are only upper bounds, and one is disputed. On the old cases, which are no test of the changes, it grew the metal in 19 of the 24 that did (RPBE in 4, and rev-vdW-DF2 in 2 if every adsorbate crowds every other), and wrongly in 3 of the 11 that didn't. It was off by 78 K (16%; +58 K) in 18 lowest reported temperatures of growth, against 47 K for guessing, and by 267 K (50%; +255 K) in 8 of decomposition, or 126 K (24%; +37 K) with graphite, against 86 K. Temperatures outside 50 to 650 °C count as those ends, and without graphite 9 of the 15 precursors didn't decompose below 650 °C. Most of the processes that grew the metal burn the ligands of Ru, Rh or Ir, and none confirms the model's growth from a chloride, or of a silicide or an aluminide. The model also missed our pass mark on published processes for Co, Cu, Ni, Pt, W and four nitrides, with no silicide or aluminide among them. They were listed beforehand, but the model was then changed after runs on closely related cycles, and a few weren't calculated. In rev-vdW-DF2 it grew the metal in 13 of 15 that did (7 if every adsorbate crowds every other, and 4 in RPBE), though two of those were only a Cu precursor's own decomposition. The count stayed at 13 until more of nitrogen's steps were added, which made it 14, but that came after these results had been seen, so the gain is no test. It grew the metal in just 2 of 12 more that had been set aside as poorer tests. It grew a conducting nitride in 2 of 10 that did, and only from 450 °C. Of 28 that gave an oxide, another nitride or nothing, it wrongly grew the conductor in 11 (4 with that crowding), and nothing in 14. With O₂ or O₃ as the only co-reactant, all 12 processes of Co, Cu, Ni and W really gave oxides, but it gave the metal in 7. It was off by a mean 122 K (23% of the absolute temperature; +89 K with its sign) in 11 lowest reported temperatures of growth, most of all on the nitrides, against 79 K for guessing their median. In 11 temperatures of decomposition, many only bounds and none on Cu or Ni, it was off by 264 K (51%; +264 K), or 135 K (26%; +84 K) with graphite, against 66 K. Those figures count as 650 °C the 2 that didn't grow below that, and the 7 that didn't decompose (1 with graphite)."], "members": [{"member": "Al₃Ti(110)", "note": "None up to 923 K in RPBE. Perhaps lower in rev-vdW-DF2, r²SCAN+rVV10 and optB88-vdW. The precursor's carbon has no sink in the model's main runs, so any that stays shuts the face, and limits the growth by assumption. A lack of deposition by the precursor alone, or a window's upper end, is therefore no sign that it's stable. Only bare C atoms and chains become graphite, so any other fragments can jam the face, and delay that by over 100 K.", "rev-vdW-DF2": 323.0, "r²SCAN+rVV10": 323.0, "optB88-vdW": 323.0}, {"member": "γ-TiAl(110)", "note": "None up to 923 K in RPBE. Perhaps lower in rev-vdW-DF2, r²SCAN+rVV10 and optB88-vdW. The precursor's carbon has no sink in the model's main runs, so any that stays shuts the face, and limits the growth by assumption. A lack of deposition by the precursor alone, or a window's upper end, is therefore no sign that it's stable. In the other limit, if its carbon can also become graphite with no barrier, which may be too easy, the precursor alone first goes on depositing at 325 °C in rev-vdW-DF2. Only bare C atoms and chains become graphite, so any other fragments can jam the face, and delay that by over 100 K. Near or below the simulated amounts of C*, DFT's layers rebuild the face or react, so their saturation is unsure, and a real face may go on reacting.", "rev-vdW-DF2": 323.0, "r²SCAN+rVV10": 323.0, "optB88-vdW": 323.0}], "agreement": {"margin": 25.0, "all methods": {"on_each_member's_sign": {"agree": 2, "disagree": 0}, "on_each_pair's_order": {"agree": 0, "disagree": 0, "too_close_to_tell": 1}}, "r²SCAN+rVV10 against rev-vdW-DF2": {"on_each_member's_sign": {"agree": 2, "disagree": 0}, "on_each_pair's_order": {"agree": 0, "disagree": 0, "too_close_to_tell": 1}, "mean_difference": 0.0, "mean_absolute_difference_as_percent_of_the_mean_size": 0.0, "mean_absolute_difference_in_changes_between_members_as_percent_of_their_mean_size": null}, "optB88-vdW against rev-vdW-DF2": {"on_each_member's_sign": {"agree": 2, "disagree": 0}, "on_each_pair's_order": {"agree": 0, "disagree": 0, "too_close_to_tell": 1}, "mean_difference": 0.0, "mean_absolute_difference_as_percent_of_the_mean_size": 0.0, "mean_absolute_difference_in_changes_between_members_as_percent_of_their_mean_size": null}}}, {"quantity": "the lowest temperature at which the precursor by itself goes on depositing if its carbon can also become graphite with no barrier, in K", "methods_and_checks": ["Our own mean-field simulations of thermal ALD on one face of the film, every 25 °C from 50 to 650 °C, with rate constants from plane-wave DFT: rev-vdW-DF2's structures and vibrations, and each functional's single points. Doses are 10 Pa of the precursor for 2 s and 100 Pa of each co-reactant for 10 s. optB88-vdW is close kin to rev-vdW-DF2, and RPBE has no dispersion, which can give a molecule a false barrier to landing. The model has only the film's own surface and buries free carbon only where a quantity says so, so it can miss the decomposition that ends a real window. It assumes that by-products never return, so that an uphill cycle can run, that a dose of Si or B limits itself, and that just one layer of a compound film can react in a cycle, and mixes freely. It also assumes that H and a co-reactant's own species don't crowd the precursor's, though in DFT's layers they do. Many windows rest on that, so a note gives rev-vdW-DF2's value with shared crowding where it differs. Each cycle has its own list of steps, whose choice can change a carbon-bearing precursor's growth hundreds of times, and decide whether there is any. A full layer can jam, since a step's products need their whole size in it, which can give a false lack of growth. Growth can be very sensitive to those sizes: making one residue 7% smaller cut one cycle's a hundredfold, and giving fragments that differ only in H their own sizes, in place of one, moved some onsets by over 200 K, in several functionals alike. Growth counts as the film's where it's near its composition, the precursor doesn't go on depositing with its residues, and no one foreign solid stays favoured, with over one atom a nm² of its foreign elements on the face, through all the doses (in unlimited growth, the precursor's) of the last cycle, or of most of the last ones where they swing. One usually is after some dose, so a real film may be impure. Growth doesn't count as self-limited where a longer dose of the precursor, or of a co-reactant with Al or Zn, was found to raise the deposit steeply, to several layers. All four functionals put every checked deposition from a halide, a carbonyl or RuO4 too far uphill, by about half of its enthalpy's mean size, so a lack of growth, or etching, may be false even where they agree. This model missed our pass mark against published processes (70% of each outcome right, and temperatures within 50 K, better than guessing their median and 75% in order). So did an earlier version, whose cases guided its changes. It ran at its own doses, on flat faces, and is fitted to no case, but wasn't built blind to any. Growth counted, self-limited or not, at any temperature that the paper tried, unless one foreign solid stayed favoured. The figures are rev-vdW-DF2's. Its new cases are too few for a pass. Of 6 processes that grew the metal, it grew it in 3, but all of those are just old cases with one more dose. In 6 that grew an oxide or a nitride, it grew no metal, but nothing else either. For 7 precursors, its temperatures of decomposition were a mean 219 K from the published ones (42% of the absolute temperature; +162 K with its sign), or 120 K (23%; +40 K) if their carbon can become graphite, against 85 K for guessing their median. Many of the published ones are only upper bounds, and one is disputed. On the old cases, which are no test of the changes, it grew the metal in 19 of the 24 that did (RPBE in 4, and rev-vdW-DF2 in 2 if every adsorbate crowds every other), and wrongly in 3 of the 11 that didn't. It was off by 78 K (16%; +58 K) in 18 lowest reported temperatures of growth, against 47 K for guessing, and by 267 K (50%; +255 K) in 8 of decomposition, or 126 K (24%; +37 K) with graphite, against 86 K. Temperatures outside 50 to 650 °C count as those ends, and without graphite 9 of the 15 precursors didn't decompose below 650 °C. Most of the processes that grew the metal burn the ligands of Ru, Rh or Ir, and none confirms the model's growth from a chloride, or of a silicide or an aluminide. The model also missed our pass mark on published processes for Co, Cu, Ni, Pt, W and four nitrides, with no silicide or aluminide among them. They were listed beforehand, but the model was then changed after runs on closely related cycles, and a few weren't calculated. In rev-vdW-DF2 it grew the metal in 13 of 15 that did (7 if every adsorbate crowds every other, and 4 in RPBE), though two of those were only a Cu precursor's own decomposition. The count stayed at 13 until more of nitrogen's steps were added, which made it 14, but that came after these results had been seen, so the gain is no test. It grew the metal in just 2 of 12 more that had been set aside as poorer tests. It grew a conducting nitride in 2 of 10 that did, and only from 450 °C. Of 28 that gave an oxide, another nitride or nothing, it wrongly grew the conductor in 11 (4 with that crowding), and nothing in 14. With O₂ or O₃ as the only co-reactant, all 12 processes of Co, Cu, Ni and W really gave oxides, but it gave the metal in 7. It was off by a mean 122 K (23% of the absolute temperature; +89 K with its sign) in 11 lowest reported temperatures of growth, most of all on the nitrides, against 79 K for guessing their median. In 11 temperatures of decomposition, many only bounds and none on Cu or Ni, it was off by 264 K (51%; +264 K), or 135 K (26%; +84 K) with graphite, against 66 K. Those figures count as 650 °C the 2 that didn't grow below that, and the 7 that didn't decompose (1 with graphite)."], "members": [{"member": "Al₃Ti(110)", "note": "No temperature can be given in RPBE. The precursor's carbon has no sink in the model's main runs, so any that stays shuts the face, and limits the growth by assumption. A lack of deposition by the precursor alone, or a window's upper end, is therefore no sign that it's stable. Only bare C atoms and chains become graphite, so any other fragments can jam the face, and delay that by over 100 K."}, {"member": "γ-TiAl(110)", "note": "No temperature can be given in RPBE. The precursor's carbon has no sink in the model's main runs, so any that stays shuts the face, and limits the growth by assumption. A lack of deposition by the precursor alone, or a window's upper end, is therefore no sign that it's stable. In the other limit, if its carbon can also become graphite with no barrier, which may be too easy, the precursor alone first goes on depositing at 325 °C in rev-vdW-DF2. Only bare C atoms and chains become graphite, so any other fragments can jam the face, and delay that by over 100 K. Near or below the simulated amounts of C*, DFT's layers rebuild the face or react, so their saturation is unsure, and a real face may go on reacting.", "rev-vdW-DF2": 598.0, "optB88-vdW": 598.0}]}, {"quantity": "the width of the film's window of self-limited growth up to 400 °C, in K (25 for each temperature in it)", "methods_and_checks": ["Our own mean-field simulations of thermal ALD on one face of the film, every 25 °C from 50 to 650 °C, with rate constants from plane-wave DFT: rev-vdW-DF2's structures and vibrations, and each functional's single points. Doses are 10 Pa of the precursor for 2 s and 100 Pa of each co-reactant for 10 s. optB88-vdW is close kin to rev-vdW-DF2, and RPBE has no dispersion, which can give a molecule a false barrier to landing. The model has only the film's own surface and buries free carbon only where a quantity says so, so it can miss the decomposition that ends a real window. It assumes that by-products never return, so that an uphill cycle can run, that a dose of Si or B limits itself, and that just one layer of a compound film can react in a cycle, and mixes freely. It also assumes that H and a co-reactant's own species don't crowd the precursor's, though in DFT's layers they do. Many windows rest on that, so a note gives rev-vdW-DF2's value with shared crowding where it differs. Each cycle has its own list of steps, whose choice can change a carbon-bearing precursor's growth hundreds of times, and decide whether there is any. A full layer can jam, since a step's products need their whole size in it, which can give a false lack of growth. Growth can be very sensitive to those sizes: making one residue 7% smaller cut one cycle's a hundredfold, and giving fragments that differ only in H their own sizes, in place of one, moved some onsets by over 200 K, in several functionals alike. Growth counts as the film's where it's near its composition, the precursor doesn't go on depositing with its residues, and no one foreign solid stays favoured, with over one atom a nm² of its foreign elements on the face, through all the doses (in unlimited growth, the precursor's) of the last cycle, or of most of the last ones where they swing. One usually is after some dose, so a real film may be impure. Growth doesn't count as self-limited where a longer dose of the precursor, or of a co-reactant with Al or Zn, was found to raise the deposit steeply, to several layers. All four functionals put every checked deposition from a halide, a carbonyl or RuO4 too far uphill, by about half of its enthalpy's mean size, so a lack of growth, or etching, may be false even where they agree. This model missed our pass mark against published processes (70% of each outcome right, and temperatures within 50 K, better than guessing their median and 75% in order). So did an earlier version, whose cases guided its changes. It ran at its own doses, on flat faces, and is fitted to no case, but wasn't built blind to any. Growth counted, self-limited or not, at any temperature that the paper tried, unless one foreign solid stayed favoured. The figures are rev-vdW-DF2's. Its new cases are too few for a pass. Of 6 processes that grew the metal, it grew it in 3, but all of those are just old cases with one more dose. In 6 that grew an oxide or a nitride, it grew no metal, but nothing else either. For 7 precursors, its temperatures of decomposition were a mean 219 K from the published ones (42% of the absolute temperature; +162 K with its sign), or 120 K (23%; +40 K) if their carbon can become graphite, against 85 K for guessing their median. Many of the published ones are only upper bounds, and one is disputed. On the old cases, which are no test of the changes, it grew the metal in 19 of the 24 that did (RPBE in 4, and rev-vdW-DF2 in 2 if every adsorbate crowds every other), and wrongly in 3 of the 11 that didn't. It was off by 78 K (16%; +58 K) in 18 lowest reported temperatures of growth, against 47 K for guessing, and by 267 K (50%; +255 K) in 8 of decomposition, or 126 K (24%; +37 K) with graphite, against 86 K. Temperatures outside 50 to 650 °C count as those ends, and without graphite 9 of the 15 precursors didn't decompose below 650 °C. Most of the processes that grew the metal burn the ligands of Ru, Rh or Ir, and none confirms the model's growth from a chloride, or of a silicide or an aluminide. The model also missed our pass mark on published processes for Co, Cu, Ni, Pt, W and four nitrides, with no silicide or aluminide among them. They were listed beforehand, but the model was then changed after runs on closely related cycles, and a few weren't calculated. In rev-vdW-DF2 it grew the metal in 13 of 15 that did (7 if every adsorbate crowds every other, and 4 in RPBE), though two of those were only a Cu precursor's own decomposition. The count stayed at 13 until more of nitrogen's steps were added, which made it 14, but that came after these results had been seen, so the gain is no test. It grew the metal in just 2 of 12 more that had been set aside as poorer tests. It grew a conducting nitride in 2 of 10 that did, and only from 450 °C. Of 28 that gave an oxide, another nitride or nothing, it wrongly grew the conductor in 11 (4 with that crowding), and nothing in 14. With O₂ or O₃ as the only co-reactant, all 12 processes of Co, Cu, Ni and W really gave oxides, but it gave the metal in 7. It was off by a mean 122 K (23% of the absolute temperature; +89 K with its sign) in 11 lowest reported temperatures of growth, most of all on the nitrides, against 79 K for guessing their median. In 11 temperatures of decomposition, many only bounds and none on Cu or Ni, it was off by 264 K (51%; +264 K), or 135 K (26%; +84 K) with graphite, against 66 K. Those figures count as 650 °C the 2 that didn't grow below that, and the 7 that didn't decompose (1 with graphite)."], "members": [{"member": "Al₃Ti(110)", "note": "The precursor's carbon has no sink in the model's main runs, so any that stays shuts the face, and limits the growth by assumption. A lack of deposition by the precursor alone, or a window's upper end, is therefore no sign that it's stable. Only bare C atoms and chains become graphite, so any other fragments can jam the face, and delay that by over 100 K. In rev-vdW-DF2 at 325 to 400 °C a dose converts or removes nearly all of the main solid in the one layer within reach, so with a deeper reach it might go on. Near or below the simulated amounts of Cl*, DFT's layers rebuild the face or react, so their saturation is unsure, and a real face may go on reacting.", "rev-vdW-DF2": 0.0, "r²SCAN+rVV10": 0.0, "optB88-vdW": 0.0, "RPBE": 0.0}, {"member": "γ-TiAl(110)", "note": "The precursor's carbon has no sink in the model's main runs, so any that stays shuts the face, and limits the growth by assumption. A lack of deposition by the precursor alone, or a window's upper end, is therefore no sign that it's stable. In the other limit, if its carbon can also become graphite with no barrier, which may be too easy, the precursor alone first goes on depositing at 325 °C in rev-vdW-DF2. Only bare C atoms and chains become graphite, so any other fragments can jam the face, and delay that by over 100 K. In rev-vdW-DF2 at 325 to 400 °C a dose converts or removes nearly all of the main solid in the one layer within reach, so with a deeper reach it might go on. Near or below the simulated amounts of C* and Cl*, DFT's layers rebuild the face or react, so their saturation is unsure, and a real face may go on reacting.", "rev-vdW-DF2": 0.0, "r²SCAN+rVV10": 0.0, "optB88-vdW": 0.0, "RPBE": 0.0}], "agreement": {"margin": 25.0, "all methods but RPBE": {"on_each_member's_sign": {"agree": 0, "disagree": 0, "too_close_to_tell": 2}, "on_each_pair's_order": {"agree": 0, "disagree": 0, "too_close_to_tell": 1}}, "all methods": {"on_each_member's_sign": {"agree": 0, "disagree": 0, "too_close_to_tell": 2}, "on_each_pair's_order": {"agree": 0, "disagree": 0, "too_close_to_tell": 1}}, "r²SCAN+rVV10 against rev-vdW-DF2": {"on_each_member's_sign": {"agree": 0, "disagree": 0, "too_close_to_tell": 2}, "on_each_pair's_order": {"agree": 0, "disagree": 0, "too_close_to_tell": 1}, "mean_difference": 0.0, "mean_absolute_difference_as_percent_of_the_mean_size": null, "mean_absolute_difference_in_changes_between_members_as_percent_of_their_mean_size": null}, "optB88-vdW against rev-vdW-DF2": {"on_each_member's_sign": {"agree": 0, "disagree": 0, "too_close_to_tell": 2}, "on_each_pair's_order": {"agree": 0, "disagree": 0, "too_close_to_tell": 1}, "mean_difference": 0.0, "mean_absolute_difference_as_percent_of_the_mean_size": null, "mean_absolute_difference_in_changes_between_members_as_percent_of_their_mean_size": null}, "RPBE against rev-vdW-DF2": {"on_each_member's_sign": {"agree": 0, "disagree": 0, "too_close_to_tell": 2}, "on_each_pair's_order": {"agree": 0, "disagree": 0, "too_close_to_tell": 1}, "mean_difference": 0.0, "mean_absolute_difference_as_percent_of_the_mean_size": null, "mean_absolute_difference_in_changes_between_members_as_percent_of_their_mean_size": null}}}]}